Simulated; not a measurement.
{"subject": "a clean grain boundary", "material": "IrAl (CsCl type)", "boundary": "Σ51 (117)[1-10] symmetric tilt boundary", "method": "Plane-wave PAW DFT in our DFT code, at 0 K, without vibrations or spin–orbit coupling. The cell is a periodic bicrystal of 120 atoms, with two equivalent boundaries about 13 Å apart. r²SCAN relaxed its atoms (to 0.01 eV/Å, from a shaken start in place of the program's test for saddles) and its third vector, with the other two held at r²SCAN's bulk lattice. The boundary's energy is the bicrystal's excess over the perfect crystal, on the same k-points in the plane. The work of separation is the energy to part one boundary into two faces in the same repeat, so it has no plastic work and no larger reconstruction. The faces are as the cut leaves them, and may keep part of the boundary. They may also be rough, or rebuild within that repeat as they relax. r²SCAN relaxed the faces on a coarser mesh, and their energy is on the bicrystal's. The values in PBEsol and RPBE are single points on r²SCAN's structures, scaled evenly to each method's own bulk volume. The bicrystal's mesh has 56 k-points, a Gaussian smearing of 0.15 eV is extrapolated to none, and the smooth cutoff's middle is 570 eV in r²SCAN, 450 eV in PBEsol and 450 eV in RPBE. The search for lower electronic states was on for these energies.", "search": "Potentials only proposed the structures. 585 trials, many with annealing, varied the grains' slide and the boundary's number of atoms, in repeats of up to 2 coincidence cells, at the crystal's own composition. Most ran on the learned potential NEP89, and the learned potential PET-MAD ranked the best. The first two searches, which were independent, ended on the same energy. r²SCAN relaxed 5 candidates, and this is the lowest that ended soundly, or the simplest within 0.003 J/m² plus 0.7% of it. The cut is the weakest that the potential found in 761 trials, in the boundary's own repeat and a larger one. It tried flat and wavy cuts, and others from annealing which side each atom goes to, on a fitted count of broken bonds.", "lab_check": "Our energies of conducting compounds' boundaries have no lab check, as we found no usable measurement.", "our_tests": "These are of samples from all our crystals. Of 62 boundaries searched again, about three times as long and from other seeds, 4 fell by 3 to 5% in energy and no other by over 1%. In 30, grains 1.7 times as thick changed the energy by 1.3% on average (at most 6.5%), and the excess volume by 0.03 Å (10% of its mean). Relaxing 13 again, with no symmetry and the program's own tolerances and test for saddles, left 12 within 0.5%, while one grain of the other transformed. On six, VASP's r²SCAN was within 3% of our DFT code's in the work of separation, and in the energy within 4%, or 0.003 J/m² for a twin of 0.02.", "doubts": ["Its work of separation is an upper bound, as a larger repeat or a further search may find a weaker cut."], "geometry": {"relation": "The upper grain is the lower one turned by 180° about the boundary's normal.", "disorientation_deg": 22.8, "lower_grain's_directions": {"x": "[1-10]", "y": "[77-2]"}, "r²SCAN_lattice_constants_A": [2.994, 2.994, 2.994], "in_series": ["symmetric tilt about [1-10], at 22.8° (the tilt angle, which is 0° on (001))"]}, "boundary_energy_J_m2": {"r²SCAN": 1.319, "PBEsol": 1.277, "RPBE": 1.105}, "work_of_separation_J_m2": {"r²SCAN": 3.87, "PBEsol": 4.1, "RPBE": 3.26}, "agreement": "The methods agree on the sign of the boundary's energy, and span 16% of r²SCAN's value. The methods agree on the sign of the work of separation, and span 22% of r²SCAN's value.", "r²SCAN_plain_faces": {"about": "r²SCAN relaxed the perfect crystal's slab, 14 Å thick or more and in its smallest repeat, at the flat cut on this plane that the potential found weakest. Where the grains' planes differ, it's the mean of their two slabs. They weren't rebuilt, and here lie well above the faces that the boundary's own cut leaves. The work to those faces is the work of that cleaving less the boundary's energy.", "work_of_cleaving_the_perfect_crystal_J_m2": 5.78, "work_of_separation_to_those_faces_J_m2": 4.47}, "r²SCAN_form": {"about": "A bond joins unlike atoms within 3.24 Å, so any between like atoms go uncounted. An atom is disturbed if its nearest shells, of twelve or more atoms, lie, as a root mean square, over a tenth of the shortest bond from their places in either grain. A hole's radius is the distance from its middle to the nearest nucleus. Counts are for one boundary.", "excess_volume_A3_per_A2": 0.41, "repeat_in_coincidence_cells": 1, "repeat's_area_A2": 64.0, "the_boundary's_plane_is": "no mirror or glide plane", "disturbed_atoms_per_nm2": 34.4, "net_bonds_missing_per_nm2": 9.4, "bonds_cut_in_separation_per_nm2": 34.4, "shortest_distances_A": {"bicrystal": {"Al–Al": 2.59, "Al–Ir": 2.43, "Ir–Ir": 2.71}, "bulk": {"Al–Al": 2.99, "Al–Ir": 2.59, "Ir–Ir": 2.99}}, "roomiest_hole's_radius_A": {"bicrystal": 2.17, "bulk": 1.67}}, "r²SCAN_sites": {"about": "The 12 most disturbed of the boundary's unlike sites, and then the bulk's.", "columns": ["element", "height_over_the_boundary_A", "in_each_repeat", "bonds", "shortest_bond_A", "mean_bond_A", "voronoi_volume_A3", "bader_charge_e"], "rows": [["Ir", -0.7, 1, 7, 2.43, 2.49, 12.7, -3.03], ["Ir", 0.7, 1, 7, 2.44, 2.51, 13.1, -3.03], ["Al", -0.64, 1, 7, 2.49, 2.54, 13.7, 2.24], ["Al", 0.61, 1, 7, 2.44, 2.51, 13.2, 2.26], ["Al", 1.07, 1, 6, 2.49, 2.74, 17.4, 2.07], ["Al", -1.05, 1, 8, 2.47, 2.84, 16.8, 2.12], ["Ir", -1.44, 1, 6, 2.49, 2.6, 15.8, -1.95], ["Ir", 1.38, 1, 8, 2.44, 2.75, 15.4, -1.92], ["Al", 0.75, 1, 8, 2.63, 2.72, 15.2, 2.17], ["Al", -0.76, 1, 8, 2.6, 2.68, 14.6, 2.22], ["Al", -1.96, 1, 7, 2.48, 2.57, 13.8, 2.28], ["Al", 1.98, 1, 7, 2.51, 2.59, 14.1, 2.26], ["Ir", "bulk", null, 8, 2.59, 2.59, 13.4, -2.33], ["Al", "bulk", null, 8, 2.59, 2.59, 13.4, 2.33]]}, "r²SCAN_other_forms": [{"repeat_in_coincidence_cells": 2, "boundary_energy_J_m2": 1.424, "excess_volume_A3_per_A2": 0.43}, {"repeat_in_coincidence_cells": 2, "boundary_energy_J_m2": 1.433, "excess_volume_A3_per_A2": 0.52}], "r²SCAN_structure": {"about": "The relaxed bicrystal, in Cartesian Å. One boundary lies at z = 12.99, and the other at about 0.", "cell": [[4.234, 0.0, 0.0], [2.117, 15.117, 0.0], [0.0, 0.0, 25.979]], "atoms": ["Al 2.12 3.36 0.61", "Ir 4.23 12.09 0.70", "Al 4.23 5.54 0.73", "Ir 2.12 14.20 0.75", "Al 2.12 7.73 0.75", "Al 4.23 9.63 1.07", "Ir 2.12 1.04 1.38", "Al 2.12 11.68 1.98", "Ir 4.23 3.15 1.99", "Ir 2.12 5.29 2.22", "Al 4.23 13.85 2.38", "Ir 4.23 7.37 2.45", "Al 4.23 0.75 2.74", "Ir 2.12 9.34 2.89", "Al 2.12 2.83 3.32", "Ir 4.23 11.41 3.45", "Al 4.23 4.97 3.66", "Ir 2.12 13.52 3.83", "Al 2.12 7.05 4.00", "Ir 2.12 0.46 4.32", "Al 4.23 9.06 4.39", "Ir 4.23 2.53 4.80", "Al 2.12 11.08 4.85", "Ir 2.12 4.65 5.14", "Al 4.23 13.18 5.29", "Ir 4.23 6.71 5.51", "Al 4.23 0.16 5.75", "Ir 2.12 8.74 5.95", "Al 2.12 2.25 6.23", "Ir 4.23 10.80 6.36", "Al 4.23 4.32 6.62", "Ir 2.12 12.90 6.74", "Al 2.12 6.38 7.03", "Ir 4.23 14.98 7.20", "Al 4.23 8.43 7.43", "Ir 4.23 1.93 7.70", "Al 2.12 10.50 7.83", "Ir 2.12 4.03 8.08", "Al 4.23 12.60 8.22", "Ir 4.23 6.08 8.50", "Al 2.12 14.67 8.71", "Ir 2.12 8.09 8.93", "Al 2.12 1.63 9.16", "Ir 4.23 10.16 9.29", "Al 4.23 3.74 9.59", "Ir 2.12 12.29 9.60", "Al 2.12 5.78 10.16", "Ir 4.23 14.39 10.16", "Al 4.23 7.77 10.48", "Ir 4.23 1.27 10.65", "Al 2.12 9.77 10.76", "Ir 2.12 3.38 10.94", "Al 4.23 12.07 11.03", "Ir 4.23 5.50 11.55", "Al 2.12 14.10 11.94", "Ir 2.12 7.46 12.18", "Al 2.12 0.87 12.23", "Ir 4.23 9.57 12.23", "Ir 2.12 11.65 12.29", "Al 4.23 3.15 12.35", "Al 4.23 11.75 13.60", "Ir 2.12 3.03 13.68", "Al 2.12 9.58 13.72", "Ir 4.23 0.92 13.73", "Al 4.23 7.39 13.74", "Al 2.12 5.49 14.06", "Ir 4.23 14.07 14.37", "Al 4.23 3.44 14.97", "Ir 2.12 11.97 14.98", "Ir 4.23 9.83 15.20", "Al 2.12 1.26 15.37", "Ir 2.12 7.75 15.44", "Al 2.12 14.37 15.73", "Ir 4.23 5.78 15.88", "Al 4.23 12.29 16.31", "Ir 2.12 3.70 16.44", "Al 2.12 10.14 16.65", "Ir 4.23 1.60 16.82", "Al 4.23 8.07 16.99", "Ir 4.23 14.65 17.31", "Al 2.12 6.06 17.38", "Ir 2.12 12.59 17.79", "Al 4.23 4.03 17.84", "Ir 4.23 10.47 18.13", "Al 2.12 1.94 18.28", "Ir 2.12 8.41 18.50", "Al 2.12 14.95 18.74", "Ir 4.23 6.38 18.94", "Al 4.23 12.86 19.21", "Ir 2.12 4.32 19.35", "Al 2.12 10.79 19.61", "Ir 4.23 2.22 19.73", "Al 4.23 8.74 20.02", "Ir 2.12 0.14 20.19", "Al 2.12 6.69 20.42", "Ir 2.12 13.19 20.69", "Al 4.23 4.62 20.82", "Ir 4.23 11.09 21.07", "Al 2.12 2.52 21.21", "Ir 2.12 9.03 21.49", "Al 4.23 0.45 21.70", "Ir 4.23 7.03 21.92", "Al 4.23 13.49 22.15", "Ir 2.12 4.95 22.28", "Al 2.12 11.37 22.58", "Ir 4.23 2.82 22.59", "Al 4.23 9.34 23.15", "Ir 2.12 0.73 23.15", "Al 2.12 7.35 23.47", "Ir 2.12 13.85 23.64", "Al 4.23 5.34 23.75", "Ir 4.23 11.74 23.93", "Al 2.12 3.05 24.02", "Ir 2.12 9.62 24.54", "Al 4.23 1.01 24.93", "Ir 4.23 7.66 25.17", "Al 4.23 14.25 25.22", "Ir 2.12 5.55 25.22", "Ir 4.23 3.46 25.28", "Al 2.12 11.97 25.34"]}, "run_times": ["search for the boundary's low forms, on the learned potential NEP89 (in LAMMPS) and the learned potential PET-MAD, 2 runs: 579 to 759 s each on 16 vCPUs (AMD EPYC).", "r²SCAN relaxation of the bulk, in our DFT code (2 atoms): 16 s on 16 vCPUs (AMD EPYC).", "r²SCAN relaxation of one form of the boundary, with single points of it and of the perfect crystal, in our DFT code, 3 runs (120 atoms): 513 to 834 s each on 16 vCPUs (AMD EPYC, Intel Xeon).", "r²SCAN relaxation of one form of the boundary, with single points of it and of the perfect crystal, in our DFT code, 2 runs (236 to 244 atoms): 603 to 816 s each on 32 vCPUs (AMD EPYC).", "r²SCAN single points of the bicrystal and the perfect crystal, in our DFT code, 3 runs (120 to 244 atoms): 1,489 to 2,690 s each on 32 vCPUs (AMD EPYC, Intel Xeon).", "search for the weakest cut, on the learned potential PET-MAD, 2 runs (120 to 240 atoms): 75 to 116 s each on 16 vCPUs (AMD EPYC, Intel Xeon).", "r²SCAN relaxation and single point of the cleaved cell, in our DFT code, 2 runs (120 atoms): 1,120 to 1,439 s each on 32 vCPUs (Intel Xeon).", "search for the weakest cut, by annealing on broken bonds and then on the learned potential PET-MAD, 2 runs (120 to 240 atoms): 166 to 297 s each on 16 vCPUs (AMD EPYC, Intel Xeon).", "r²SCAN relaxation and single point of the cleaved cell, in our DFT code, 2 runs (68 to 120 atoms): 79 to 177 s each on one H100.", "PBEsol relaxation of the bulk, in our DFT code (2 atoms): 14 s on 16 vCPUs (AMD EPYC).", "PBEsol single points of the bicrystal and the perfect crystal, in our DFT code (120 atoms): 674 s on 16 vCPUs (AMD EPYC).", "PBEsol single point of the cleaved cell, in our DFT code (120 atoms): 47 s on one H100.", "RPBE relaxation of the bulk, in our DFT code (2 atoms): 12 s on 16 vCPUs (AMD EPYC).", "RPBE single points of the bicrystal and the perfect crystal, in our DFT code (120 atoms): 639 s on 16 vCPUs (Intel Xeon).", "RPBE single point of the cleaved cell, in our DFT code (120 atoms): 28 s on one H100.", "r²SCAN single points of the bicrystal and the perfect crystal, in our DFT code, in which at least one calculation stopped for want of memory, 2 runs: 1,253 to 1,729 s each on 32 vCPUs (AMD EPYC, Intel Xeon).", "search for the perfect crystal's weakest flat cut, on the learned potential PET-MAD (68 atoms): 22 s on 8 vCPUs (AMD EPYC)."]}